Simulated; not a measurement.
{"series": "Adsorption of single atoms on bare rutile TiO₂(110)", "what_changes": "the element", "about": "These values are gathered from the members' own records, and the series may have further members that aren't given here. A pair of members is compared in the methods that have both. The methods disagree on it if two put it in opposite orders, each by more than any stated margin, and it's otherwise too close to tell if one is within that margin. Signs are counted likewise. A percentage is null where the mean size is within the margin. Agreement between methods doesn't show that they're right.", "quantities": [{"quantity": "adsorption energy, in eV", "methods_and_checks": ["Plane-wave PAW DFT, with one adsorbate in a periodic slab's cell. A learned potential proposed the poses, r²SCAN+rVV10 relaxed the best, and the other functionals took its lowest structure, which they relaxed again on metals and left as it was elsewhere, so another form may be lower in them. Each value is for the lowest structure found in which the adsorbate stays whole, counted from the clean slab and the free adsorbate, and is negative for binding. A member that reacted in every start, or in effect in its lowest structure, is missing. Reactions weren't searched for and no barrier was calculated, so a member with no remark on a lower product may be only metastable too. Members can also differ in their cell, as each one's coverage shows, and unlike surfaces in their slab's thickness and in how fully they're ended."], "members": [{"member": "H", "note": "0.9 per nm²; H bonded to the surface's O at 0.96 Å; this state may have a partly filled band, so its energy may depend more than usual on the coverage; its class is unchecked against measurements; its own record has a doubt", "r²SCAN+rVV10": -2.64, "rev-vdW-DF2": -2.71, "RPBE-D3": -2.49, "HSE06-D3": -2.39}, {"member": "N", "note": "0.9 per nm²; N bonded to the surface's Ti at 2.10 Å; the search also met a lower product of a reaction, at -1.34 eV in r²SCAN+rVV10; its class is unchecked against measurements", "r²SCAN+rVV10": -1.2, "rev-vdW-DF2": -1.52, "RPBE-D3": -1.17, "HSE06-D3": -1.18, "ωB97M-V": -0.93}, {"member": "O", "note": "0.9 per nm²; O bonded to the surface's Ti at 2.10 Å; its class is unchecked against measurements", "r²SCAN+rVV10": -1.99, "rev-vdW-DF2": -2.28, "RPBE-D3": -1.74, "HSE06-D3": -1.74, "ωB97M-V": -1.76}, {"member": "F", "note": "0.9 per nm²; F bonded to the surface's Ti at 1.75 Å; this state may have a partly filled band, so its energy may depend more than usual on the coverage; its class is unchecked against measurements; its own record has a doubt", "r²SCAN+rVV10": -2.51, "rev-vdW-DF2": -2.9, "RPBE-D3": -2.59, "HSE06-D3": -1.59}, {"member": "Cl", "note": "0.9 per nm²; Cl bonded to the surface's Ti at 2.21 Å, with 1 Ti–O bond of the slab opened; this state may have a partly filled band, so its energy may depend more than usual on the coverage; its class is unchecked against measurements; its own record has a doubt", "r²SCAN+rVV10": -0.88, "rev-vdW-DF2": -1.09, "RPBE-D3": -0.98, "HSE06-D3": -0.12}], "agreement": {"margin": 0.05, "all methods": {"on_each_member's_sign": {"agree": 5, "disagree": 0}, "on_each_pair's_order": {"agree": 8, "disagree": 2}}, "rev-vdW-DF2 against r²SCAN+rVV10": {"on_each_member's_sign": {"agree": 5, "disagree": 0}, "on_each_pair's_order": {"agree": 9, "disagree": 1}, "mean_difference": -0.256, "mean_absolute_difference_as_percent_of_the_mean_size": 13.9, "mean_absolute_difference_in_changes_between_members_as_percent_of_their_mean_size": 15.5}, "RPBE-D3 against r²SCAN+rVV10": {"on_each_member's_sign": {"agree": 5, "disagree": 0}, "on_each_pair's_order": {"agree": 9, "disagree": 1}, "mean_difference": 0.05, "mean_absolute_difference_as_percent_of_the_mean_size": 6.6, "mean_absolute_difference_in_changes_between_members_as_percent_of_their_mean_size": 19.3}, "HSE06-D3 against r²SCAN+rVV10": {"on_each_member's_sign": {"agree": 5, "disagree": 0}, "on_each_pair's_order": {"agree": 9, "disagree": 1}, "mean_difference": 0.44, "mean_absolute_difference_as_percent_of_the_mean_size": 23.9, "mean_absolute_difference_in_changes_between_members_as_percent_of_their_mean_size": 47.8}, "ωB97M-V against r²SCAN+rVV10": {"on_each_member's_sign": {"agree": 2, "disagree": 0}, "on_each_pair's_order": {"agree": 1, "disagree": 0}, "mean_difference": 0.25, "mean_absolute_difference_as_percent_of_the_mean_size": 15.7, "mean_absolute_difference_in_changes_between_members_as_percent_of_their_mean_size": 5.1}}}]}